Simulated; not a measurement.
{"property": "the energy of A steps against B steps, from triangular islands", "crystal": "hcp Ti", "terrace": "(0001)", "island_atoms": 6, "series": ["Triangular islands of Ti on Ti(0001), by the island's size", "Triangular islands of 6 atoms on their own metals' close-packed faces, by the metal"], "method": "Plane-wave PAW DFT in VASP 6.6.1, in r²SCAN+rVV10, PBEsol and RPBE, with the dataset Ti_pv (made for PBE), a cutoff of 400 eV and 0.3 eV of first-order Methfessel–Paxton smearing, from which the energies are extrapolated to none. In rVV10, b is 11.95. PBEsol relaxed the atoms, keeping their symmetry, until no force passed 0.013 eV/Å, with rough real-space projectors and 3 k-points in the whole zone. Each method's energy is a single point on that structure, stretched to the method's own bulk lattice, on 9 k-points in PBEsol and as dense a mesh in the others. The runs have no spin. There is no spin–orbit, zero-point or thermal term. No reconstruction was tried, though some real faces and edges have one. Each island lies on a 6×6 slab of 4 layers, whose lower half is held (150 atoms in all). The single points have a dipole correction.", "definitions": "Two equilateral islands of 6 Ti atoms, one layer high and on the crystal's own sites, point opposite ways. One has only A steps, with square microfacets, and the other only B steps, with triangular ones. A positive difference favours B steps. It includes the corners' difference and the islands' interaction with their periodic images, so it only approaches that of long steps. The outline is taken as that of a triangle with the island's area, 10.4 atomic lengths, where an atomic length is the distance between the terrace's nearest neighbours.", "known_errors": "It hasn't been checked against measurements. The slab's thickness and the cell's width weren't varied, so their errors are unknown.", "A_island's_energy_minus_the_B_island's_meV": {"r²SCAN+rVV10": 257, "PBEsol": 158, "RPBE": 156}, "that_for_each_atomic_length_of_outline_meV": {"r²SCAN+rVV10": 24.7, "PBEsol": 15.2, "RPBE": 15.0}, "agreement": "The methods agree on its sign, and their range is 53% of their mean.", "change_in_PBEsol's_difference_on_the_relaxation's_coarser_k_mesh_and_projectors": "+0 meV (0%)", "in_PBEsol": {"atomic_length_ang": 2.9, "A island": {"fall_by_relaxation_eV": 0.99, "mean_bond_within_the_island_ang": 2.8, "mean_height_above_the_clean_terrace_ang": 2.17, "work_function_eV": 3.95, "island's_atoms_ang": ["Ti 2.86 1.65 14.39", "Ti 1.33 -0.77 14.59", "Ti 0.00 -3.30 14.39", "Ti 0.00 1.54 14.59", "Ti -1.33 -0.77 14.59", "Ti -2.86 1.65 14.39"]}, "B island": {"fall_by_relaxation_eV": 1.0, "mean_bond_within_the_island_ang": 2.897, "mean_height_above_the_clean_terrace_ang": 2.07, "work_function_eV": 3.9, "island's_atoms_ang": ["Ti 2.91 1.68 14.33", "Ti 4.34 4.19 14.45", "Ti 5.80 6.68 14.33", "Ti 5.80 1.67 14.45", "Ti 7.25 4.19 14.45", "Ti 8.69 1.68 14.33"]}}, "bulk_lattices_ang": {"r²SCAN+rVV10": {"a": 2.929, "c": 4.629}, "PBEsol": {"a": 2.9, "c": 4.59}, "RPBE": {"a": 2.965, "c": 4.694}}, "doubts": ["Some of these results are doubtful; see the notes after them."], "notes_on_the_results": {"doubts": ["In r²SCAN+rVV10, spin lowered most clean stepped slabs of this surface. It wasn't tried here, so that method's values may not be of its lowest state."]}, "run_times": ["r²SCAN+rVV10 fit of a bulk lattice, in VASP (2 atoms): 1,013 s on 16 vCPUs (AMD EPYC).", "PBEsol fit of a bulk lattice, in VASP (2 atoms): 333 s on 16 vCPUs (AMD EPYC).", "RPBE fit of a bulk lattice, in VASP (2 atoms): 161 s on 16 vCPUs (AMD EPYC).", "PBEsol relaxation of a slab, in VASP (4 atoms): 34 s on 16 vCPUs (AMD EPYC).", "PBEsol relaxation of a slab, in VASP, 2 runs (150 atoms): 3,256 to 7,240 s each on 32 vCPUs (AMD EPYC).", "r²SCAN+rVV10 single point of a slab, in VASP, 2 runs (150 atoms): 12,010 to 13,530 s each on 32 vCPUs (AMD EPYC).", "PBEsol single point of a slab, in VASP, 2 runs (150 atoms): 6,143 to 7,270 s each on 32 vCPUs (AMD EPYC).", "RPBE single point of a slab, in VASP, 2 runs (150 atoms): 6,618 to 10,086 s each on 32 vCPUs (AMD EPYC, Intel Xeon).", "PBEsol relaxation of a slab, in VASP, which ended unfinished (150 atoms): 7,375 s on 32 vCPUs (AMD EPYC)."]}